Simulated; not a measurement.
{"subject": "Segregation of P to the (11-22)[1-100] symmetric tilt boundary of Ru (hcp)", "series": ["Guests at the (11-22)[1-100] symmetric tilt boundary of Ru (hcp), in which the guest changes", "P at the grain boundaries of Ru (hcp), in which the boundary changes", "P at the (11-22)[1-100] symmetric tilt boundary of hcp metals, in which the host changes"], "method": "Plane-wave PAW r²SCAN, at a cutoff of 450 eV, with no spin–orbit coupling, zero-point energy or entropy. The periodic cell has 176 sites and one guest for every 0.95 nm² of the boundary, 10.1 Å from its images. Its size is fixed, and its second boundary, whose atoms are held, is 12.7 Å away. The learned potential PET-MAD proposed forms at the boundary from 46 starts. r²SCAN relaxed 5 of those forms, mostly the likeliest to be lowest. The perfect crystal, in a cell of 96 sites, was searched likewise. The starts had the guest both on sites and in holes, and an atom that it replaces goes to the perfect crystal. A guest beside a vacancy wasn't tried, and a large one may lie lower there. Relaxations ran to 0.015 eV/Å, looser than the program's default, on 4 k-points with a Gaussian smearing of 0.25 eV. Each energy is a single point on 25 k-points, at a smearing of 0.15 eV, with a search for lower electronic states, extrapolated to no smearing. In those the program solves a few k-points and interpolates to the rest, which isn't its default, and the search's trials take a coarser mesh. The other cells' meshes are about as dense. The other methods are such single points on r²SCAN's lowest structures, scaled to their own volume of Ru: PBEsol (360 eV, lengths × 0.9954) and RPBE (360 eV, lengths × 1.0116). Neighbours are an element's atoms up to 1.25 times as far as its nearest. A segregation energy is a form's energy less that of the guest's lowest form in the perfect crystal, so a negative one means that the boundary binds it. Whether the guest would dissolve or precipitate isn't tested.", "known_errors": "In our tests on 14 cases in metals, twice the area moved the lowest segregation energy by 0.04 eV on average (6% of the mean size, and at most 0.20 eV), and the change in the work of separation by 0.05 eV on average (5% of the mean size, and at most 0.39 eV). Harder searches on other potentials found a form over 0.05 eV lower, in the bulk or at the boundary, in none of 40 random cases, and on the faces in 1 of 40.", "lab_check": "This sort missed its lab check, of segregation energies in metals. Differences between guests' enthalpies in one metal were off by 0.43 eV, or 139% of their measured size. The median of three of our higher-energy boundaries stood for a polycrystal. Ours is the lowest site's energy at 0 K, while a measurement is made hot, and averages over many sites.", "clean_boundary": {"method": "r²SCAN", "crystal": "hcp", "disorientation_deg": 64.8, "energy_J_m2": 0.768, "excess_volume_A": 0.13, "work_of_separation_J_m2": 6.07, "roomiest_hole_radius_A": 2.03, "roomiest_hole_radius_in_the_bulk_A": 1.89, "repeat_in_coincidence_cells": 1, "found_by": "A search of 2,347 trials on interatomic potentials, ranked by the learned PET-MAD, varied the grains' slide, the boundary's number of atoms and its repeat, at the crystal's composition. r²SCAN relaxed the lowest candidates, and this is the lowest of those that ended soundly, or the simplest that ties with it."}, "in_the_perfect_crystal": [{"form": "in place of Ru", "r²SCAN": {"site_without_the_guest": {"neighbours": "12 Ru at a mean 2.67 Å", "Voronoi_volume_A3": 13.5}, "guest_to_neighbours_A": {"Ru": [2.63, 2.63, 2.63, 2.63, 2.64, 2.64, 2.71, 2.71, 2.72, 2.72, 2.73, 2.73]}, "guest_Voronoi_volume_A3": 13.5, "largest_move_of_the_host_A": 0.02, "guest_Bader_charge_e": -0.37}}], "at_the_boundary": [{"form": "in place of Ru, 1.2 Å from the plane", "such_places_per_nm2": 16.92, "r²SCAN": {"site_without_the_guest": {"neighbours": "11 Ru at a mean 2.66 Å", "Voronoi_volume_A3": 13.8}, "guest_to_neighbours_A": {"Ru": [2.45, 2.53, 2.55, 2.56, 2.56, 2.56, 2.64, 2.7, 2.78, 2.82, 2.92]}, "guest_Voronoi_volume_A3": 13.4, "largest_move_of_the_host_A": 0.17, "guest_Bader_charge_e": -0.35, "segregation_energy_eV": -0.64}}, {"form": "in place of Ru, on the plane (the roomiest site)", "such_places_per_nm2": 8.46, "r²SCAN": {"site_without_the_guest": {"neighbours": "12 Ru at a mean 2.71 Å", "Voronoi_volume_A3": 14.2}, "guest_to_neighbours_A": {"Ru": [2.54, 2.55, 2.56, 2.63, 2.64, 2.71, 2.72, 2.75, 2.76, 2.83, 2.95, 2.96]}, "guest_Voronoi_volume_A3": 14.2, "largest_move_of_the_host_A": 0.09, "guest_Bader_charge_e": -0.36, "segregation_energy_eV": -0.31}}, {"form": "interstitial, on the plane", "such_places_per_nm2": 8.46, "r²SCAN": {"nearest_site_of_the_clean_cell_A": 1.91, "guest_to_neighbours_A": {"Ru": [2.18, 2.2, 2.21, 2.22, 2.26, 2.26, 2.59, 2.6]}, "guest_Voronoi_volume_A3": 10.1, "largest_move_of_the_host_A": 0.36, "guest_Bader_charge_e": -0.09, "segregation_energy_eV": -0.2}}, {"form": "in place of Ru, 3.5 Å from the plane (the tightest site)", "such_places_per_nm2": 16.92, "r²SCAN": {"site_without_the_guest": {"neighbours": "12 Ru at a mean 2.67 Å", "Voronoi_volume_A3": 13.4}, "guest_to_neighbours_A": {"Ru": [2.52, 2.53, 2.55, 2.55, 2.6, 2.62, 2.71, 2.74, 2.75, 2.81, 2.82, 2.9]}, "guest_Voronoi_volume_A3": 13.4, "largest_move_of_the_host_A": 0.06, "guest_Bader_charge_e": -0.36, "segregation_energy_eV": -0.13}}, {"form": "in place of Ru, 2.3 Å from the plane", "such_places_per_nm2": 16.92, "r²SCAN": {"site_without_the_guest": {"neighbours": "12 Ru at a mean 2.68 Å", "Voronoi_volume_A3": 13.6}, "guest_to_neighbours_A": {"Ru": [2.55, 2.61, 2.61, 2.62, 2.64, 2.67, 2.68, 2.69, 2.7, 2.77, 2.8, 2.81]}, "guest_Voronoi_volume_A3": 13.5, "largest_move_of_the_host_A": 0.06, "guest_Bader_charge_e": -0.37, "segregation_energy_eV": -0.06}}], "lowest_form": {"segregation_energy_eV": {"r²SCAN": -0.64, "PBEsol": -0.63, "RPBE": -0.61}, "agreement": "The methods agree on the sign. In r²SCAN, PBEsol and RPBE the boundary binds the guest. They span 0.03 eV, or 5% of the largest."}, "cohesion": {"method": "The cell is parted at the weakest cut that was found for the clean boundary (others may be as weak) by 13 Å of vacuum, with a dipole correction, and relaxed. The change in the work of separation is the guest's energy on the faces less that in its lowest form at the boundary (Rice and Wang's measure), so a positive one strengthens it and a negative one embrittles it. This is ideal brittle parting, with no plasticity, and it matters only as far as the guest gathers there. r²SCAN relaxed 3 of the potential's forms on the faces.", "lab_check": "This sort passed its lab check, of the sign of a guest's effect on cohesion in metals. Most of those measurements are loose, and the size of the change is unchecked.", "doubts": ["Some of these results are doubtful; see the notes after them."], "with_the_guest_in_its_lowest_form_on_or_just_under_either_face": {"form": "added, 0.8 Å beyond the outermost plane of a face", "r²SCAN": {"guest_to_neighbours_A": {"Ru": [2.36, 2.36, 2.45, 2.46, 2.68]}, "largest_move_of_the_host_A": 0.08, "guest_Bader_charge_e": -0.33, "change_in_work_function_eV": 0.11, "segregation_energy_eV": -3.21}, "change_in_work_of_separation_eV_per_guest": {"r²SCAN": -2.57, "PBEsol": -2.44, "RPBE": -2.38}, "at_this_coverage": {"r²SCAN": {"J_m2": -0.44, "percent_of_the_clean_work": -7.2}}, "agreement": "The methods agree on the sign. In r²SCAN, PBEsol and RPBE it lowers the work of separation of the boundary. They span 0.19 eV, or 7% of the largest."}, "with_the_guest_left_where_that_cut_finds_it": {"form": "in place of Ru, 0.2 Å beneath the outermost plane of a face", "r²SCAN": {"site_without_the_guest": {"neighbours": "7 Ru at a mean 2.61 Å"}, "guest_to_neighbours_A": {"Ru": [2.44, 2.45, 2.51, 2.52, 2.55, 2.62, 2.69]}, "largest_move_of_the_host_A": 0.07, "guest_Bader_charge_e": -0.42, "change_in_work_function_eV": -0.05, "segregation_energy_eV": -2.88}, "change_in_work_of_separation_eV_per_guest": {"r²SCAN": -2.24, "PBEsol": -2.15, "RPBE": -2.05}, "at_this_coverage": {"r²SCAN": {"J_m2": -0.38, "percent_of_the_clean_work": -6.3}}, "agreement": "The methods agree on the sign. In r²SCAN, PBEsol and RPBE it lowers the work of this parting, which isn't the easiest. They span 0.19 eV, or 8% of the largest."}, "notes_on_the_results": {"doubts": ["In r²SCAN, on the faces, the cell without the guest is magnetic, which may be an artefact."]}}, "structure": {"about": "The lowest form at the boundary, relaxed in r²SCAN, in Å, from the guest outwards. The boundary is normal to z.", "cell": [[9.367, 5.048, 0.0], [0.0, 10.095, 0.0], [0.0, 0.0, 25.381]], "atoms": "P 0.00 0.00 0.00; Ru -0.09 0.11 2.45; Ru 2.25 -0.62 -0.96; Ru -0.07 -1.35 -2.16; Ru 1.43 1.90 -0.93; Ru -0.87 1.18 -2.10; Ru -0.87 -2.41 0.13; Ru 1.48 -1.72 1.36; Ru -2.45 -0.62 -0.95; Ru -0.91 2.63 0.11; Ru 2.30 0.84 1.40; Ru -2.44 0.82 1.38; Ru 1.45 -3.16 -0.95; Ru 1.47 0.47 -3.26; Ru -0.89 -2.43 2.62; Ru -0.90 2.64 2.62; Ru -3.24 1.91 -0.95; Ru 1.45 3.36 1.37; Ru -3.25 -1.70 1.37; Ru -0.09 3.70 -2.12; Ru 2.25 -0.61 3.69; Ru 1.43 1.90 3.67; Ru -2.43 -0.61 3.69; Ru 2.25 -2.06 -3.25; Ru -0.88 -3.86 -2.13; Ru 3.79 -2.43 0.12; Ru -0.88 -0.27 -4.42; Ru 3.80 1.19 -2.13; Ru -2.44 -2.06 -3.25; Ru -3.22 0.47 -3.25; Ru -3.23 -3.14 -0.95; Ru 4.60 0.10 0.12; Ru 3.80 2.62 0.12; Ru 2.24 2.99 -3.25; Ru -0.10 2.25 -4.41; Ru -0.09 -4.95 0.13; Ru -0.09 -1.32 4.85; Ru -2.44 2.99 -3.25; Ru -0.87 1.19 4.83; Ru 2.26 4.42 -0.95; Ru -2.43 -4.22 1.37; Ru 1.45 -3.14 3.70; Ru 3.78 -2.42 2.62; Ru -0.10 -2.80 -4.40; Ru 4.58 -1.34 -2.13; Ru -3.24 1.92 3.70; Ru 4.60 0.11 2.62; Ru 3.80 2.63 2.62; Ru -0.08 -4.95 2.62; Ru 1.46 -0.98 -5.54; Ru -3.24 -3.13 3.70; Ru 3.81 -0.27 -4.41; Ru -0.09 3.71 4.87; Ru 2.25 1.54 -5.53; Ru 1.46 0.47 5.98; Ru 2.26 4.43 3.70; Ru -2.42 -5.67 -0.94; Ru -2.43 1.54 -5.53; Ru -0.88 -3.85 4.87; Ru 3.80 1.19 4.87; Ru 4.61 3.71 -2.12; Ru 2.27 5.86 1.38; Ru -3.22 -0.98 -5.53; Ru -3.22 -4.59 -3.25; Ru 1.47 5.51 -3.25; Ru 2.24 -2.05 5.99; Ru -0.10 0.80 -6.70; Ru 4.59 2.25 -4.41; Ru -2.44 -2.05 5.99; Ru -3.22 0.47 5.99; Ru 4.58 -1.33 4.87; Ru 4.60 5.15 0.12; Ru 2.25 -3.51 -5.54; Ru -0.88 -5.32 -4.41; Ru -0.87 -1.72 -6.69; Ru -2.44 -3.50 -5.54; Ru 1.47 4.06 -5.53; Ru 2.24 2.99 5.99; Ru -2.43 2.99 5.98; Ru -2.42 -5.65 3.70; Ru -0.88 -0.26 7.14; Ru 4.61 5.16 2.62; Ru -0.10 2.26 7.14; Ru -0.87 3.33 -6.70; Ru 3.81 4.77 -4.41; Ru -3.25 -6.74 1.38; Ru 3.80 6.23 -2.14; Ru 4.59 3.72 4.87; Ru -0.10 -2.78 7.14; Ru 3.81 -1.72 -6.70; Ru -0.10 -4.24 -6.70; Ru 3.80 -0.27 7.15; Ru 2.25 0.08 -7.82; Ru 4.59 0.80 -6.69; Ru -2.43 0.08 -7.82; Ru -3.22 -4.58 5.99; Ru 1.46 5.52 5.99; Ru 1.46 -2.44 -7.81; Ru 1.46 2.61 -7.81; Ru 3.81 3.33 -6.70; Ru 1.46 -0.98 8.27; Ru 2.25 1.54 8.27; Ru -2.44 1.54 8.27; Ru 3.80 6.24 4.87; Ru 4.59 2.26 7.15; Ru -3.22 -6.03 -5.53; Ru -3.22 -2.44 -7.81; Ru -3.22 2.61 -7.81; Ru -3.22 -0.98 8.27; Ru -0.88 -5.31 7.15; Ru -0.08 -0.64 -9.00; Ru -0.90 1.88 -9.00; Ru 2.25 -3.50 8.27; Ru -2.44 -3.50 8.27; Ru 1.46 4.07 8.27; Ru 3.80 4.78 7.15; Ru -0.10 0.81 9.43; Ru -2.43 -4.96 -7.82; Ru -0.90 -3.16 -8.99; Ru 2.25 5.13 -7.81; Ru -0.88 -1.72 9.43; Ru 4.59 7.30 -4.41; Ru 3.79 1.88 -9.00; Ru 4.59 5.85 -6.70; Ru -0.08 4.41 -9.00; Ru -0.88 3.33 9.43; Ru 4.60 -0.64 -9.00; Ru 1.45 1.18 -10.07; Ru 3.81 -1.72 9.43; Ru -0.10 -4.24 9.43; Ru 2.26 -1.35 -10.07; Ru -2.43 -1.35 -10.07; Ru 4.59 0.81 9.43; Ru -3.23 1.18 -10.07; Ru 3.81 3.33 9.43; Ru -3.22 -6.03 8.27; Ru 2.25 0.09 10.55; Ru -2.43 0.09 10.55; Ru 1.45 -3.87 -10.07; Ru 1.46 -2.44 10.55; Ru 1.46 2.61 10.55; Ru 2.26 3.70 -10.07; Ru -2.43 3.70 -10.07; Ru 4.60 4.41 -9.00; Ru 4.59 7.30 7.15; Ru -3.23 -3.87 -10.07; Ru -3.22 -2.44 10.55; Ru -3.22 2.61 10.55; Ru -0.90 0.44 -11.32; Ru -0.08 -2.08 -11.32; Ru -0.08 2.97 -11.32; Ru -0.08 -0.64 11.73; Ru -2.43 -4.96 10.55; Ru -0.90 1.89 11.73; Ru 3.79 0.44 -11.32; Ru 2.25 5.13 10.55; Ru 3.79 6.93 -9.00; Ru 4.59 5.85 9.43; Ru -0.90 -3.16 11.73; Ru -0.90 -4.60 -11.32; Ru 4.60 -2.08 -11.32; Ru 3.79 1.89 11.73; Ru -0.08 4.41 11.73; Ru 4.60 2.97 -11.32; Ru 4.60 -0.64 11.73; Ru 1.45 1.18 -12.57; Ru 2.26 -1.35 -12.57; Ru -2.43 -1.35 -12.57; Ru -3.23 1.18 -12.57; Ru 3.79 5.49 -11.32; Ru 1.45 -3.87 -12.57; Ru 2.26 3.70 -12.57; Ru -2.43 3.70 -12.57; Ru 4.60 4.41 11.73; Ru -3.23 -3.87 -12.57; Ru 3.79 6.93 11.73"}, "run_times": ["relaxations with the learned potential PET-MAD, which propose the guest's sites, 3 runs (96 to 176 atoms): 162 to 401 s each on 16 vCPUs (AMD EPYC).", "r²SCAN relaxation, 4 runs (96 to 176 atoms): 79 to 292 s each on 8 vCPUs (AMD EPYC).", "r²SCAN single point, with a search for lower electronic states, in the DFT code, 2 runs (96 atoms): 659 to 805 s each on 8 vCPUs (AMD EPYC).", "PBEsol stresses of the perfect crystal, for its lattice, in the DFT code (2 atoms): 13 s on 16 vCPUs (AMD EPYC).", "PBEsol single point, with a search for lower electronic states, in the DFT code, 2 runs (96 atoms): 295 to 418 s each on 8 vCPUs (AMD EPYC).", "RPBE stresses of the perfect crystal, for its lattice, in the DFT code (2 atoms): 13 s on 16 vCPUs (AMD EPYC).", "RPBE single point, with a search for lower electronic states, in the DFT code, 2 runs (96 atoms): 255 to 379 s each on 8 vCPUs (AMD EPYC).", "r²SCAN relaxation, 6 runs (176 to 177 atoms): 263 to 323 s each on 16 vCPUs (AMD EPYC, Intel Xeon).", "r²SCAN single point, with a search for lower electronic states, in the DFT code, 4 runs (176 to 177 atoms): 58 to 324 s each on one H200.", "r²SCAN single point, with a search for lower electronic states, in the DFT code, 5 runs (176 to 177 atoms): 1,554 to 2,468 s each on 16 vCPUs (AMD EPYC, Intel Xeon).", "PBEsol single point, with a search for lower electronic states, in the DFT code, 5 runs (176 to 177 atoms): 25 to 36 s each on one H200.", "RPBE single point, with a search for lower electronic states, in the DFT code, 5 runs (176 to 177 atoms): 25 to 40 s each on one H200.", "r²SCAN relaxation, in which at least one calculation stopped for want of memory: 288 s on 16 vCPUs (AMD EPYC).", "r²SCAN relaxation, 5 runs (176 to 177 atoms): 63 to 201 s each on one H200."]}